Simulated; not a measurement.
{"title": "Sb dissolved in NbB₂", "series": ["Guests in NbB₂, between the sites", "Guests in NbB₂, on the B site", "Guests in NbB₂, on the Nb site", "Sb in conducting borides, oxides and phosphides, between the sites", "Sb in conducting borides, oxides and phosphides, on a metal's site", "Sb in conducting borides, oxides and phosphides, on a non-metal's site"], "method": "Plane-wave PAW DFT in our DFT code, in a neutral periodic cell of the ideal crystal, of fixed size, at 0 K, with no zero-point energy or spin–orbit coupling. The learned potential PET-OMat-S 1.0 proposed starting structures, and gives none of the values. r²SCAN relaxed them with quicker settings: a 2×2×2 k-mesh, a smearing of 0.2 eV, coarser grids, larger cores for a host's late metals, and plane waves that fade out around 390 eV. r²SCAN's energies are single points at those structures, on a 6×6×5 mesh (interpolated from a coarser one) with that cutoff at 390 eV and a search for lower electronic and magnetic states, and are extrapolated from a smearing of 0.1 eV to none. PBEsol, RPBE and optB86b-vdW gave single points on the coarse mesh, with spin only where r²SCAN has moments and with those structures stretched to each one's own lattice, and take r²SCAN's correction for the mesh.", "definitions": "A solution energy is that of putting one guest atom in the crystal, and is positive where that costs energy. The guest comes from rhombohedral Sb. A removed host atom joins its own pure element (body-centred cubic Nb; α-rhombohedral B), so energies for different sites aren't for one equilibrium. A relaxation volume is by how much the defect would swell the crystal at a fixed shape (which the bulk modulus also assumes), from the cell's pressure. The strain energy is roughly what that swelling would take off the solution energy, and hasn't been taken off.", "known_errors": "These solution energies haven't been checked against measurements. In tests, a final mesh 1.6 times as dense moved 9 solution energies by 0.03 eV on average (0.9% of their size, and 0.06 eV at most). Cells of twice the size moved 15 solution energies by 0.05 eV on average (1.4% of their size, and 0.19 eV at most). VASP in our DFT code's place moved 9 solution energies by 0.01 eV on average (0.3% of their size, and 0.03 eV at most).", "host": {"name": "NbB₂", "structure": "AlB₂ type", "space_group": "P6/mmm (191)", "r²SCAN lattice constants, Å": [3.102, 3.102, 3.324], "r²SCAN bulk modulus, GPa": 297, "supercell": "192 sites, at least 12.41 Å from their images", "formation energy, eV per atom": {"r²SCAN": -0.75, "PBEsol": -0.79, "RPBE": -0.71, "optB86b-vdW": -0.74}, "r²SCAN mean Bader charges, e": {"Nb": 1.42, "B": -0.71}}, "sites": {"on the Nb site": {"solution energy, eV": {"against pure Nb": {"r²SCAN": 7.86, "PBEsol": 7.39, "RPBE": 7.24, "optB86b-vdW": 7.33}}, "agreement": "r²SCAN, PBEsol, RPBE and optB86b-vdW put it from 7.24 to 7.86 eV, a spread of 8% of r²SCAN's value.", "in r²SCAN": {"guest's nearest atoms' distances, Å": {"B": [2.49, 2.5, 2.5, 2.5, 2.5, 2.5, 2.5, 2.5, 2.5, 2.5, 2.5, 2.5], "Nb": [3.13, 3.13, 3.13, 3.14, 3.14, 3.14]}, "guest's Bader charge, e": 1.11, "guest's Bader volume, Å³": 13.5, "guest's moment, μB": 0.0, "relaxation volume, Å³": 7.8, "those distances in the perfect crystal, Å": {"B": [2.44, 2.44, 2.44, 2.44, 2.44, 2.44, 2.44, 2.44, 2.44, 2.44, 2.44, 2.44], "Nb": [3.1, 3.1, 3.1, 3.1, 3.1, 3.1]}, "guest's distance from the site, Å": 0.0, "largest move of a host atom, Å": 0.08, "strain energy of the fixed cell, eV": 0.03, "atoms around the guest (x y z from it, Å)": "B 0.00 -1.81 -1.72; B 0.00 -1.81 1.72; B -1.57 -0.90 -1.72; B 0.00 1.81 1.72; B 0.00 1.81 -1.72; B -1.57 -0.90 1.72; B -1.57 0.91 -1.72; B -1.57 0.91 1.72; B 1.57 -0.90 1.72; B 1.57 -0.90 -1.72; B 1.57 0.91 1.72; B 1.57 0.91 -1.72; Nb -1.57 -2.71 0.00; Nb -3.13 0.00 0.00; Nb 1.57 -2.71 0.00; Nb -1.57 2.71 0.00; Nb 3.14 0.00 0.00; Nb 1.57 2.71 0.00; Nb 0.00 0.00 -3.40; Nb 0.00 0.00 3.40"}}, "on the B site": {"solution energy, eV": {"against pure B": {"r²SCAN": 9.59, "PBEsol": 9.5, "RPBE": 9.37, "optB86b-vdW": 9.37}}, "agreement": "r²SCAN, PBEsol, RPBE and optB86b-vdW put it from 9.37 to 9.59 eV, a spread of 2% of r²SCAN's value.", "in r²SCAN": {"guest's nearest atoms' distances, Å": {"B": [2.1, 2.1, 2.11], "Nb": [2.66, 2.66, 2.66, 2.66, 2.66, 2.66]}, "guest's Bader charge, e": -0.49, "guest's Bader volume, Å³": 16.6, "guest's moment, μB": 0.0, "relaxation volume, Å³": 21.4, "those distances in the perfect crystal, Å": {"B": [1.79, 1.79, 1.79]}, "guest's distance from the site, Å": 0.0, "largest move of a host atom, Å": 0.32, "strain energy of the fixed cell, eV": 0.24, "atoms around the guest (x y z from it, Å)": "B 1.82 1.05 0.00; B -1.82 1.05 0.00; B 0.00 -2.11 0.00; Nb -1.66 -0.97 -1.84; Nb 1.66 -0.96 -1.84; Nb 1.66 -0.97 1.84; Nb -1.66 -0.97 1.84; Nb 0.00 1.92 1.85; Nb 0.00 1.92 -1.85; B -1.57 2.73 0.00; B 1.57 2.73 0.00; B 1.58 -2.73 0.00; B -1.58 -2.73 0.00; B 3.15 -0.01 0.00; B -3.15 -0.01 0.00; B 0.00 0.00 3.35; B 0.00 0.00 -3.35"}}, "added, as an interstitial": {"solution energy, eV": {"r²SCAN": 13.83, "PBEsol": 13.82, "RPBE": 13.41, "optB86b-vdW": 13.5}, "agreement": "r²SCAN, PBEsol, RPBE and optB86b-vdW put it from 13.41 to 13.83 eV, a spread of 3% of r²SCAN's value.", "in r²SCAN": {"form": "The guest is on a site of B, 0.17 Å from its centre. Empty or shared site: B (2.9 Å from the guest). An atom of B (3.1 Å from the guest) lies off the sites, 1.55 Å from an atom of B. An atom of B (3.1 Å from the guest) lies off the sites, 1.55 Å from an atom of B.", "guest's nearest atoms' distances, Å": {"B": [2.12, 2.15, 2.15], "Nb": [2.67, 2.67, 2.67, 2.68, 2.73, 2.73]}, "guest's moment, μB": 0.0, "relaxation volume, Å³": 32.2, "atoms around the guest (x y z from it, Å)": "B -0.18 -2.11 0.00; B 1.89 1.01 0.00; B -1.92 0.97 0.00; Nb -0.20 1.88 -1.88; Nb -0.20 1.89 1.88; Nb 1.42 -1.03 -2.02; Nb 1.42 -1.03 2.02; Nb -1.80 -0.99 1.80; Nb -1.81 -0.99 -1.79; B 1.46 2.65 0.00; B 1.41 -2.70 0.00; B 2.97 -0.03 -0.77; B 2.97 -0.03 0.78; B -1.72 2.68 0.00; B -1.75 -2.76 0.00; B -3.31 -0.05 0.00; B 2.92 -1.68 0.00; B -0.19 -0.04 -3.39; B -0.19 -0.04 3.39", "strain energy of the fixed cell, eV": 0.54}}}, "notes_on_the_results": {"doubts": ["In r²SCAN this ideal crystal would gain by forming vacancies at any chemical potentials, so a real one probably differs from it, and nothing is given for an equilibrium."]}, "run_times": ["r²SCAN relaxation of the perfect supercell, in our DFT code (192 atoms): 84 s on 16 vCPUs (AMD EPYC).", "r²SCAN single points at the full cutoff, on the fine mesh with a search for lower electronic states, and on the coarse mesh, in our DFT code (192 atoms): 821 s on 16 vCPUs (AMD EPYC).", "single points in PBEsol, RPBE, optB86b-vdW, in our DFT code (192 atoms): 158 s on 8 vCPUs (AMD EPYC).", "relaxations of a reference crystal or molecule in each functional, in our DFT code, 8 runs (1 to 36 atoms): 5 to 56 s each on 8 vCPUs (AMD EPYC).", "a search for single sites' forms with the learned potential PET-OMat-S 1.0, which only proposes structures, 2 runs (192 atoms): 94 to 139 s each on 4 vCPUs (AMD EPYC).", "r²SCAN relaxations of one site, in our DFT code, 2 runs (192 atoms): 135 to 147 s each on 8 vCPUs (AMD EPYC 9755).", "r²SCAN single points at the full cutoff, on the fine mesh with a search for lower electronic states, and on the coarse mesh, in our DFT code, 10 runs (192 to 193 atoms): 31 to 41 s each on one H100.", "single points in PBEsol, RPBE, optB86b-vdW, in our DFT code, 3 runs (192 to 193 atoms): 11 to 57 s each on one H100.", "a search for forms and paths with the learned potential PET-OMat-S 1.0, which only proposes structures, 2 runs (193 atoms): 4,244 to 7,476 s each on 8 vCPUs (AMD EPYC, Intel Xeon).", "a stretch of the search for the lowest path, which is many r²SCAN relaxations and elastic bands, in our DFT code (193 atoms): 1,372 s on one H100."]}